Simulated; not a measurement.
{"material": "F-43m CuCl(110) on C2/c Y₂SiO₅(20-1)", "family": "junctions of semiconductors and insulators", "design": {"substrate": "Y2SiO5", "film": "CuCl", "fit": 1}, "method": "One abrupt interface between two stoichiometric slabs in vacuum, at 0 K, with the film strained to the substrate. Indices are on the axes of each space group's standard setting. Each crystal was relaxed beforehand in r²SCAN+rVV10 in VASP. The learned potential PET-MAD ranked its faces and endings, and with D3 chose the arrangement, and but for magnetic metals and some other magnets set the film's thinning and inner displacements and each slab's far face, which DFT holds as they are. r²SCAN+rVV10 in our DFT code (PAW, 480 eV, dipole correction) relaxed up to 6 Å on each side of the interface, and the same atoms of each slab alone, for up to three pairs of endings. The values are those of the pair with the highest work of separation less the cost of its two cuts, which is the potential's less what the bare slabs gain in DFT. Band edges are those of the unstrained bulk crystals in HSE06, plus any spin–orbit shift from r²SCAN in VASP, lined up by the atoms' potentials in each slab's middle, and followed to the interface along any field there.", "check_against_measurements": {"summary": "The valence offsets were compared with published measurements on 103 pairs, whatever face was measured, and the conduction offsets on 40, many of them derived from measured gaps. They were 0.91 and 0.93 eV off (root mean square). Half of the valence offsets were within 0.38 eV, but 19 missed by over 1 eV, and the worst by 3.9 eV. Sorted afterwards, those with a face that is said to be made neutral by a partly filled plane, or with a warning of a field, did no better than predicting no change, and those with a gap of over 6 eV were about 1.2 eV off. The work and the dipole are unchecked. About a fifth of the library was added after this comparison: most of its magnets, ordered alloys and semimetals, every crystal of over 24 atoms, and those with Pr, Nd or a noble gas.", "properties": {"valence offset": {"bar": "missed, with a mean error in a change of 0.92 eV, against a bar of 0.35 and 1.76 for predicting no change", "least_change_taken_as_resolved": "0.95 eV"}, "conduction offset": {"bar": "missed, with a mean error in a change of 0.70 eV, against a bar of 0.35 and 1.42 for predicting no change", "least_change_taken_as_resolved": "0.95 eV"}}}, "known_limit": "Our DFT code often warns that a k-mesh, which is shifted off Γ, lacks the crystal's symmetry. For 107 bulk crystals with that warning, the HSE06 gaps were within 0.1 eV of VASP's. Its effect on the slabs is untested.", "warnings": ["Only those faces of Y₂SiO₅ that have small cells were tried, so it may have one of lower energy.", "Nothing tests how far the two crystals would react in time, or whether this interface could be grown. Other faces, endings or oxygen contents can give very different values."], "caution": "Some of these results are doubtful; see the notes after them.", "substrate": {"formula": "Y2SiO5", "space_group": "C2/c", "lattice_lengths_A": [14.412, 6.704, 10.377], "face": "(20-1)", "cells_in_the_ending": 1, "outer_planes_before_relaxing": "O, YO at 1.0 Å, YSiO₂ at 1.5 Å, O at 1.6 Å", "on_the_relaxed_bare_face": "each element's outermost atom lies at a depth of 0.0 Å for O, 0.9 Å for Y and 1.1 Å for Si", "hse06_gap_eV": 6.56, "r2scan_rvv10_gap_without_spin_orbit_coupling_eV": 5.42, "spin_orbit_coupling_included": true, "bare_ionisation_energy_eV": 7.45, "bare_electron_affinity_eV": 0.89}, "film": {"formula": "CuCl", "space_group": "F-43m", "lattice_lengths_A": [5.329, 5.329, 5.329], "face": "(110)", "cells_in_the_ending": 1, "outer_planes_before_relaxing": "CuCl, CuCl at 1.9 Å", "on_the_relaxed_bare_face": "each element's outermost atom lies at a depth of 0.0 Å for Cl and 1.1 Å for Cu", "note": "The lattice lengths are the unstrained crystal's, and the bare levels the strained film's.", "hse06_gap_eV": 2.36, "r2scan_rvv10_gap_without_spin_orbit_coupling_eV": 0.94, "spin_orbit_coupling_included": true, "bare_ionisation_energy_eV": 5.91, "bare_electron_affinity_eV": 3.54}, "fit": "6 cells of CuCl(110) on 2 of Y₂SiO₅(20-1), with [1-1-2] along [010], in 119.8 Å² and 336 atoms; the film is strained by +2.7% and −3.2% in the plane and +0.1% along its normal", "values": {"valence_offset_eV": 2.41, "conduction_offset_eV": -1.79, "work_of_separation_J_per_m2": 0.75, "shortest_distance_across_A": 1.84, "interface_dipole_eV": 0.86, "alignment": "straddling (type I), with the lower conduction edge in CuCl and the higher valence edge in CuCl"}, "standard_errors": {}, "definitions": {"valence_offset_eV": "The film's valence edge less the substrate's.", "conduction_offset_eV": "The film's conduction edge less the substrate's.", "work_of_separation_J_per_m2": "The energy to part the interface into two relaxed slabs, with the film still strained.", "shortest_distance_across_A": "The shortest distance between an atom of the substrate and one of the film.", "interface_dipole_eV": "How far joining raises the film's levels against the substrate's, from where a common vacuum level puts them."}, "search": ["the learned potential PET-MAD, with D3's dispersion, relaxed 32 placings, and has a work of separation of 0.76 J/m² for this one", "Y₂SiO₅ ends, before relaxing and in one cell of its face, in O, YO at 1.0 Å, YSiO₂ at 1.5 Å, O at 1.6 Å", "CuCl ends, before relaxing and in one cell of its face, in CuCl, CuCl at 1.9 Å"], "other_endings": [], "bonding": "shortest distance across 1.84 Å (Cu–O, the film's atom first); contacts within 1.17 times their covalent radii and 0.7 Å of both atoms' shortest: Cu–O 4.2 per nm² at 1.84–1.95 Å, Cl–Y 6.7 per nm² at 2.68–3.04 Å", "structure": {"cell_A": [[6.704, 0.0, 0.0], [0.0, 17.875, 0.0], [0.0, 0.0, 57.6]], "symbols": "O O Y O Si Y O O O O Y Si O Y O O O O Y O Si Y O O O O Y Si O Y O O O O Y O Si Y O O O O Y Si O Y O O O O Y O Si Y O O O O Y Si O Y O O O O Y O Si Y O O O O Y Si O Y O O O O Y O Si Y O O O O Y Si O Y O O O O Y O Si Y O O O O Y Si O Y O O O O Y O Si Y O O O O Y Si O Y O O O O Y O Si Y O O O O Y Si O Y O O O O Y O Si Y O O O O Y Si O Y O O O O Y O Si Y O O O O Y Si O Y O O O O Y O Si Y O O O O Y Si O Y O O Cu Cl Cu Cl Cu Cl Cu Cl Cu Cl Cu Cl Cu Cl Cu Cl Cu Cl Cu Cl Cu Cl Cu Cl Cu Cl Cu Cl Cu Cl Cu Cl Cu Cl Cu Cl Cu Cl Cu Cl Cu Cl Cu Cl Cu Cl Cu Cl Cu Cl Cu Cl Cu Cl Cu Cl Cu Cl Cu Cl Cu Cl Cu Cl Cu Cl Cu Cl Cu Cl Cu Cl Cu Cl Cu Cl Cu Cl Cu Cl Cu Cl Cu Cl Cu Cl Cu Cl Cu Cl Cu Cl Cu Cl Cu Cl Cu Cl Cu Cl Cu Cl Cu Cl Cu Cl Cu Cl Cu Cl Cu Cl Cu Cl Cu Cl Cu Cl Cu Cl Cu Cl Cu Cl Cu Cl Cu Cl Cu Cl Cu Cl Cu Cl Cu Cl Cu Cl Cu Cl Cu Cl Cu Cl", "substrate_atoms": 192, "positions_from_the_learned_potential_A": [[3.13, 0.92, 7.28], [0.35, 5.81, 7.84], [4.96, 5.24, 8.22], [4.93, 7.51, 8.24], [2.76, 1.95, 8.44], [0.36, 7.99, 8.41], [2.53, 8.72, 8.66], [3.58, 3.39, 8.32], [3.18, 6.13, 9.25], [3.43, 1.19, 9.77], [5.62, 1.94, 9.3], [3.66, 7.71, 9.23], [1.22, 2.35, 8.91], [1.45, 4.76, 9.39], [5.94, 4.15, 9.77], [0.81, 6.86, 10.39], [4.19, 8.21, 10.67], [6.09, 1.83, 11.34], [1.71, 1.26, 11.48], [1.45, 3.86, 11.66], [0.59, 7.22, 11.94], [5.89, 4.04, 12.01], [3.84, 4.97, 12.11], [6.63, 8.68, 12.22], [3.36, 2.42, 12.56], [6.27, 6.15, 12.59], [4.2, 7.12, 12.68], [2.74, 3.92, 12.7], [1.94, 7.29, 12.89], [5.06, 0.92, 13.08], [0.65, 0.38, 13.29], [5.72, 2.97, 13.96], [2.37, 4.36, 14.21], [4.0, 6.96, 14.87], [1.71, 6.41, 15.08], [5.29, 0.04, 15.27], [6.09, 3.41, 15.47], [0.85, 0.22, 15.48], [2.91, 1.18, 15.57], [0.01, 4.91, 15.6], [6.7, 7.56, 16.1], [0.44, 2.36, 16.13], [2.5, 3.32, 16.22], [3.96, 0.13, 16.24], [4.77, 3.5, 16.43], [4.99, 6.06, 16.62], [2.7, 5.52, 16.83], [4.33, 8.11, 17.5], [4.33, 0.57, 17.74], [2.7, 3.16, 18.41], [4.99, 2.62, 18.62], [4.77, 5.18, 18.81], [3.96, 8.55, 19.0], [2.5, 5.36, 19.02], [0.44, 6.33, 19.11], [6.7, 1.12, 19.14], [0.01, 3.77, 19.64], [2.91, 7.5, 19.67], [0.85, 8.47, 19.76], [6.09, 5.27, 19.78], [5.29, 8.64, 19.97], [1.71, 2.27, 20.16], [4.0, 1.73, 20.37], [2.37, 4.32, 21.04], [5.72, 5.71, 21.28], [0.65, 8.31, 21.95], [5.06, 7.76, 22.16], [1.94, 1.39, 22.35], [2.75, 4.76, 22.54], [4.19, 1.57, 22.57], [6.28, 2.5, 22.63], [3.35, 6.27, 22.68], [3.35, 8.92, 23.13], [3.84, 3.72, 23.16], [5.9, 4.63, 23.27], [0.62, 1.47, 23.32], [1.44, 4.82, 23.53], [1.66, 7.43, 23.71], [6.06, 6.85, 23.89], [4.3, 0.5, 24.57], [0.95, 1.9, 24.84], [5.99, 4.53, 25.48], [1.61, 3.98, 25.78], [1.33, 6.48, 25.93], [3.89, 1.01, 26.06], [5.71, 6.69, 25.99], [3.67, 7.76, 26.0], [3.34, 2.55, 26.08], [3.48, 5.27, 26.7], [6.18, 8.83, 26.44], [0.68, 0.94, 26.86], [2.71, 6.7, 26.78], [5.21, 1.18, 27.0], [5.09, 3.51, 27.2], [0.52, 3.03, 27.36], [2.47, 7.31, 28.27], [6.48, 9.86, 7.28], [3.7, 14.74, 7.84], [1.61, 14.17, 8.22], [1.58, 16.45, 8.24], [6.11, 10.89, 8.44], [3.71, 16.93, 8.41], [5.88, 17.66, 8.66], [0.23, 12.32, 8.32], [6.53, 15.07, 9.25], [0.08, 10.12, 9.77], [2.27, 10.87, 9.3], [0.31, 16.64, 9.23], [4.58, 11.28, 8.91], [4.8, 13.7, 9.39], [2.59, 13.08, 9.77], [4.16, 15.8, 10.39], [0.84, 17.15, 10.67], [2.74, 10.77, 11.34], [5.07, 10.2, 11.48], [4.8, 12.8, 11.66], [3.94, 16.16, 11.94], [2.54, 12.97, 12.01], [0.49, 13.9, 12.11], [3.28, 17.62, 12.22], [0.01, 11.36, 12.56], [2.91, 15.09, 12.59], [0.85, 16.05, 12.68], [6.09, 12.86, 12.7], [5.29, 16.23, 12.89], [1.71, 9.86, 13.08], [4.0, 9.31, 13.29], [2.37, 11.91, 13.96], [5.72, 13.3, 14.21], [0.65, 15.89, 14.87], [5.06, 15.35, 15.08], [1.94, 8.98, 15.27], [2.74, 12.34, 15.47], [4.2, 9.15, 15.48], [6.27, 10.12, 15.57], [3.36, 13.85, 15.6], [3.34, 16.5, 16.1], [3.79, 11.29, 16.13], [5.86, 12.26, 16.22], [0.61, 9.07, 16.24], [1.41, 12.44, 16.43], [1.64, 15.0, 16.62], [6.06, 14.46, 16.83], [0.98, 17.05, 17.5], [0.98, 9.51, 17.74], [6.06, 12.1, 18.41], [1.64, 11.56, 18.62], [1.41, 14.12, 18.81], [0.61, 17.49, 19.0], [5.86, 14.3, 19.02], [3.79, 15.26, 19.11], [3.34, 10.05, 19.14], [3.36, 12.71, 19.64], [6.27, 16.44, 19.67], [4.2, 17.4, 19.76], [2.74, 14.21, 19.78], [1.94, 17.58, 19.97], [5.06, 11.21, 20.16], [0.65, 10.66, 20.37], [5.72, 13.26, 21.04], [2.37, 14.65, 21.28], [4.0, 17.24, 21.95], [1.71, 16.7, 22.16], [5.29, 10.33, 22.35], [6.09, 13.69, 22.55], [0.86, 10.52, 22.54], [2.93, 11.48, 22.65], [0.01, 15.2, 22.69], [0.01, 17.83, 23.21], [0.45, 12.65, 23.21], [2.51, 13.6, 23.31], [3.96, 10.41, 23.32], [4.78, 13.78, 23.53], [5.0, 16.36, 23.72], [2.7, 15.81, 23.91], [1.05, 9.5, 24.5], [4.29, 10.83, 24.85], [2.69, 13.48, 25.53], [4.99, 12.91, 25.73], [4.75, 15.43, 25.95], [0.6, 9.91, 25.98], [2.45, 15.73, 26.05], [0.37, 16.6, 26.31], [6.68, 11.41, 26.13], [0.05, 14.04, 26.78], [2.78, 17.87, 26.67], [4.16, 9.81, 26.85], [6.05, 15.51, 26.94], [1.92, 10.06, 26.95], [1.71, 12.44, 27.19], [3.97, 11.95, 27.46], [5.65, 15.82, 28.47], [0.87, 4.14, 49.23], [1.35, 6.13, 50.32], [5.2, 3.65, 48.26], [2.59, 3.11, 48.15], [1.03, 3.8, 46.69], [1.14, 6.12, 46.13], [4.26, 3.9, 44.45], [2.07, 3.24, 44.45], [0.91, 3.9, 42.56], [0.95, 6.22, 42.57], [4.26, 3.9, 40.68], [2.07, 3.24, 40.68], [0.91, 3.9, 38.79], [0.95, 6.22, 38.8], [4.26, 3.9, 36.91], [2.07, 3.24, 36.91], [0.91, 3.9, 35.02], [0.95, 6.22, 35.03], [4.86, 4.3, 32.67], [2.56, 3.26, 33.43], [0.84, 3.19, 32.16], [1.07, 5.77, 31.61], [4.32, 5.13, 30.34], [2.91, 3.6, 29.4], [5.34, 1.16, 49.23], [5.82, 3.15, 50.32], [2.97, 0.67, 48.26], [0.35, 0.13, 48.15], [5.5, 0.82, 46.69], [5.61, 3.14, 46.13], [2.03, 0.92, 44.45], [6.53, 0.26, 44.45], [5.38, 0.92, 42.56], [5.42, 3.24, 42.57], [2.03, 0.92, 40.68], [6.53, 0.26, 40.68], [5.38, 0.92, 38.79], [5.42, 3.24, 38.8], [2.03, 0.92, 36.91], [6.53, 0.26, 36.91], [5.38, 0.92, 35.02], [5.42, 3.24, 35.03], [2.13, 1.02, 32.94], [0.0, 0.2, 33.25], [5.78, 17.68, 31.13], [5.65, 2.93, 31.19], [2.26, 1.79, 30.47], [0.63, 0.47, 29.61], [0.87, 13.07, 49.23], [1.35, 15.07, 50.32], [5.2, 12.59, 48.26], [2.59, 12.05, 48.15], [1.03, 12.74, 46.69], [1.14, 15.05, 46.13], [4.26, 12.84, 44.45], [2.07, 12.18, 44.45], [0.91, 12.84, 42.56], [0.95, 15.16, 42.57], [4.26, 12.84, 40.68], [2.07, 12.18, 40.68], [0.91, 12.84, 38.79], [0.95, 15.16, 38.8], [4.26, 12.84, 36.91], [2.07, 12.18, 36.91], [0.91, 12.84, 35.02], [0.95, 15.16, 35.03], [3.74, 13.12, 33.77], [1.93, 12.01, 33.19], [0.3, 13.18, 30.97], [1.37, 15.06, 31.58], [4.37, 12.21, 29.25], [1.51, 11.74, 29.77], [3.11, 16.05, 49.23], [3.58, 0.17, 50.32], [0.73, 15.57, 48.26], [4.82, 15.03, 48.15], [3.26, 15.72, 46.69], [3.38, 0.16, 46.13], [6.5, 15.82, 44.45], [4.3, 15.16, 44.45], [3.15, 15.82, 42.56], [3.18, 0.26, 42.57], [6.5, 15.82, 40.68], [4.3, 15.16, 40.68], [3.15, 15.82, 38.79], [3.18, 0.26, 38.8], [6.5, 15.82, 36.91], [4.3, 15.16, 36.91], [3.15, 15.82, 35.02], [3.18, 0.26, 35.03], [6.37, 15.7, 32.8], [4.28, 15.21, 33.18], [4.22, 16.47, 29.58], [3.52, 17.86, 31.21], [0.02, 15.54, 29.97], [2.6, 14.91, 28.62], [5.34, 10.09, 49.23], [5.82, 12.09, 50.32], [2.97, 9.61, 48.26], [0.35, 9.07, 48.15], [5.5, 9.76, 46.69], [5.61, 12.08, 46.13], [2.03, 9.86, 44.45], [6.53, 9.2, 44.45], [5.38, 9.86, 42.56], [5.42, 12.18, 42.57], [2.03, 9.86, 40.68], [6.53, 9.2, 40.68], [5.38, 9.86, 38.79], [5.42, 12.18, 38.8], [2.03, 9.86, 36.91], [6.53, 9.2, 36.91], [5.38, 9.86, 35.02], [5.42, 12.18, 35.03], [2.1, 9.68, 33.04], [6.39, 9.36, 33.02], [5.09, 10.12, 31.24], [4.93, 12.4, 31.31], [1.05, 8.55, 28.71], [5.78, 9.29, 29.25], [3.11, 7.11, 49.23], [3.58, 9.11, 50.32], [0.73, 6.63, 48.26], [4.82, 6.09, 48.15], [3.26, 6.78, 46.69], [3.38, 9.1, 46.13], [6.5, 6.88, 44.45], [4.3, 6.22, 44.45], [3.15, 6.88, 42.56], [3.18, 9.2, 42.57], [6.5, 6.88, 40.68], [4.3, 6.22, 40.68], [3.15, 6.88, 38.79], [3.18, 9.2, 38.8], [6.5, 6.88, 36.91], [4.3, 6.22, 36.91], [3.15, 6.88, 35.02], [3.18, 9.2, 35.03], [0.87, 7.47, 33.09], [4.67, 6.35, 33.36], [3.14, 6.9, 31.88], [3.04, 9.02, 31.14], [1.99, 6.28, 29.74], [5.85, 5.79, 28.74]], "relaxed_positions_A": [[3.13, 0.92, 7.28], [0.35, 5.81, 7.84], [4.96, 5.24, 8.22], [4.93, 7.51, 8.24], [2.76, 1.95, 8.44], [0.36, 7.99, 8.41], [2.53, 8.72, 8.66], [3.58, 3.39, 8.32], [3.18, 6.13, 9.25], [3.43, 1.19, 9.77], [5.62, 1.94, 9.3], [3.66, 7.71, 9.23], [1.22, 2.35, 8.91], [1.45, 4.76, 9.39], [5.94, 4.15, 9.77], [0.81, 6.86, 10.39], [4.19, 8.21, 10.67], [6.09, 1.83, 11.34], [1.71, 1.26, 11.48], [1.45, 3.86, 11.66], [0.59, 7.22, 11.94], [5.89, 4.04, 12.01], [3.84, 4.97, 12.11], [6.63, 8.68, 12.22], [3.36, 2.42, 12.56], [6.27, 6.15, 12.59], [4.2, 7.12, 12.68], [2.74, 3.92, 12.7], [1.94, 7.29, 12.89], [5.06, 0.92, 13.08], [0.65, 0.38, 13.29], [5.72, 2.97, 13.96], [2.37, 4.36, 14.21], [4.0, 6.96, 14.87], [1.71, 6.41, 15.08], [5.29, 0.04, 15.27], [6.09, 3.41, 15.47], [0.85, 0.22, 15.48], [2.91, 1.18, 15.57], [0.01, 4.91, 15.6], [6.7, 7.56, 16.1], [0.44, 2.36, 16.13], [2.5, 3.32, 16.22], [3.96, 0.13, 16.24], [4.77, 3.5, 16.43], [4.99, 6.06, 16.62], [2.7, 5.52, 16.83], [4.33, 8.11, 17.5], [4.33, 0.57, 17.74], [2.7, 3.16, 18.41], [4.99, 2.62, 18.62], [4.77, 5.18, 18.81], [3.96, 8.55, 19.0], [2.5, 5.36, 19.02], [0.44, 6.33, 19.11], [6.7, 1.12, 19.14], [0.01, 3.77, 19.64], [2.91, 7.5, 19.67], [0.85, 8.47, 19.76], [6.09, 5.27, 19.78], [5.29, 8.64, 19.97], [1.71, 2.27, 20.16], [4.0, 1.73, 20.37], [2.37, 4.32, 21.04], [5.72, 5.71, 21.28], [0.65, 8.31, 21.95], [5.06, 7.76, 22.16], [1.94, 1.39, 22.35], [2.76, 4.76, 22.54], [4.2, 1.56, 22.56], [6.28, 2.5, 22.62], [3.35, 6.27, 22.68], [3.34, 8.92, 23.12], [3.84, 3.71, 23.16], [5.9, 4.63, 23.27], [0.62, 1.47, 23.32], [1.45, 4.82, 23.54], [1.66, 7.42, 23.71], [6.07, 6.85, 23.89], [4.3, 0.5, 24.57], [0.94, 1.91, 24.83], [5.99, 4.52, 25.48], [1.61, 3.98, 25.77], [1.32, 6.47, 25.95], [3.9, 1.01, 26.06], [5.7, 6.68, 25.98], [3.65, 7.75, 25.96], [3.33, 2.54, 26.09], [3.48, 5.28, 26.72], [6.16, 8.83, 26.44], [0.7, 0.94, 26.86], [2.71, 6.71, 26.78], [5.22, 1.18, 26.99], [5.09, 3.5, 27.2], [0.53, 3.03, 27.36], [2.49, 7.36, 28.26], [6.48, 9.86, 7.28], [3.7, 14.74, 7.84], [1.61, 14.17, 8.22], [1.58, 16.45, 8.24], [6.11, 10.89, 8.44], [3.71, 16.93, 8.41], [5.88, 17.66, 8.66], [0.23, 12.32, 8.32], [6.53, 15.07, 9.25], [0.08, 10.12, 9.77], [2.27, 10.87, 9.3], [0.31, 16.64, 9.23], [4.58, 11.28, 8.91], [4.8, 13.7, 9.39], [2.59, 13.08, 9.77], [4.16, 15.8, 10.39], [0.84, 17.15, 10.67], [2.74, 10.77, 11.34], [5.07, 10.2, 11.48], [4.8, 12.8, 11.66], [3.94, 16.16, 11.94], [2.54, 12.97, 12.01], [0.49, 13.9, 12.11], [3.28, 17.62, 12.22], [0.01, 11.36, 12.56], [2.91, 15.09, 12.59], [0.85, 16.05, 12.68], [6.09, 12.86, 12.7], [5.29, 16.23, 12.89], [1.71, 9.86, 13.08], [4.0, 9.31, 13.29], [2.37, 11.91, 13.96], [5.72, 13.3, 14.21], [0.65, 15.89, 14.87], [5.06, 15.35, 15.08], [1.94, 8.98, 15.27], [2.74, 12.34, 15.47], [4.2, 9.15, 15.48], [6.27, 10.12, 15.57], [3.36, 13.85, 15.6], [3.34, 16.5, 16.1], [3.79, 11.29, 16.13], [5.86, 12.26, 16.22], [0.61, 9.07, 16.24], [1.41, 12.44, 16.43], [1.64, 15.0, 16.62], [6.06, 14.46, 16.83], [0.98, 17.05, 17.5], [0.98, 9.51, 17.74], [6.06, 12.1, 18.41], [1.64, 11.56, 18.62], [1.41, 14.12, 18.81], [0.61, 17.49, 19.0], [5.86, 14.3, 19.02], [3.79, 15.26, 19.11], [3.34, 10.05, 19.14], [3.36, 12.71, 19.64], [6.27, 16.44, 19.67], [4.2, 17.4, 19.76], [2.74, 14.21, 19.78], [1.94, 17.58, 19.97], [5.06, 11.21, 20.16], [0.65, 10.66, 20.37], [5.72, 13.26, 21.04], [2.37, 14.65, 21.28], [4.0, 17.24, 21.95], [1.71, 16.7, 22.16], [5.29, 10.33, 22.35], [6.09, 13.69, 22.55], [0.86, 10.51, 22.53], [2.93, 11.49, 22.65], [0.0, 15.2, 22.69], [0.01, 17.83, 23.21], [0.45, 12.65, 23.2], [2.51, 13.61, 23.31], [3.96, 10.41, 23.32], [4.77, 13.77, 23.53], [4.99, 16.36, 23.72], [2.7, 15.81, 23.91], [1.05, 9.49, 24.5], [4.28, 10.82, 24.86], [2.69, 13.48, 25.53], [4.98, 12.91, 25.72], [4.74, 15.43, 25.95], [0.58, 9.91, 25.98], [2.45, 15.72, 26.06], [0.37, 16.6, 26.34], [6.68, 11.42, 26.11], [0.04, 14.03, 26.77], [2.79, 17.87, 26.67], [4.14, 9.79, 26.86], [6.05, 15.5, 26.95], [1.89, 10.04, 26.97], [1.69, 12.44, 27.19], [3.96, 11.93, 27.46], [5.64, 15.76, 28.49], [0.9, 4.17, 49.23], [1.37, 6.17, 50.31], [5.23, 3.69, 48.26], [2.61, 3.15, 48.15], [1.05, 3.84, 46.69], [1.17, 6.15, 46.13], [4.29, 3.94, 44.45], [2.09, 3.28, 44.45], [0.94, 3.94, 42.56], [0.97, 6.26, 42.56], [4.29, 3.94, 40.68], [2.09, 3.28, 40.68], [0.94, 3.94, 38.79], [0.97, 6.26, 38.79], [4.29, 3.94, 36.9], [2.09, 3.28, 36.91], [0.94, 3.94, 35.02], [0.97, 6.26, 35.02], [4.7, 4.38, 32.48], [2.59, 3.29, 33.41], [0.87, 3.11, 32.13], [1.06, 5.8, 31.6], [4.18, 5.3, 30.15], [2.95, 3.56, 29.35], [5.37, 1.19, 49.23], [5.84, 3.19, 50.31], [2.99, 0.71, 48.26], [0.38, 0.17, 48.15], [5.52, 0.86, 46.69], [5.63, 3.17, 46.13], [2.05, 0.96, 44.45], [6.56, 0.3, 44.45], [5.41, 0.96, 42.56], [5.44, 3.28, 42.56], [2.05, 0.96, 40.68], [6.56, 0.3, 40.68], [5.41, 0.96, 38.79], [5.44, 3.28, 38.79], [2.05, 0.96, 36.9], [6.56, 0.3, 36.91], [5.41, 0.96, 35.02], [5.44, 3.28, 35.02], [2.19, 1.01, 32.95], [0.05, 0.22, 33.27], [5.86, 17.6, 31.2], [5.66, 2.94, 31.17], [2.28, 1.75, 30.41], [0.64, 0.42, 29.6], [0.9, 13.11, 49.23], [1.37, 15.1, 50.31], [5.23, 12.62, 48.26], [2.61, 12.09, 48.15], [1.05, 12.77, 46.69], [1.17, 15.09, 46.13], [4.29, 12.87, 44.45], [2.09, 12.22, 44.45], [0.94, 12.87, 42.56], [0.97, 15.2, 42.56], [4.29, 12.87, 40.68], [2.09, 12.22, 40.68], [0.94, 12.87, 38.79], [0.97, 15.2, 38.79], [4.29, 12.87, 36.9], [2.09, 12.22, 36.91], [0.94, 12.87, 35.02], [0.97, 15.2, 35.02], [3.73, 13.16, 33.82], [1.93, 12.06, 33.15], [0.39, 13.19, 31.1], [1.46, 15.12, 31.57], [4.38, 12.19, 29.24], [1.45, 11.71, 29.76], [3.13, 16.09, 49.23], [3.61, 0.21, 50.31], [0.76, 15.6, 48.26], [4.85, 15.07, 48.15], [3.29, 15.75, 46.69], [3.4, 0.19, 46.13], [6.52, 15.85, 44.45], [4.33, 15.2, 44.45], [3.17, 15.85, 42.56], [3.21, 0.3, 42.56], [6.52, 15.85, 40.68], [4.33, 15.2, 40.68], [3.17, 15.85, 38.79], [3.21, 0.3, 38.79], [6.52, 15.85, 36.9], [4.33, 15.2, 36.91], [3.17, 15.85, 35.02], [3.21, 0.3, 35.02], [6.43, 15.61, 32.83], [4.32, 15.23, 33.18], [4.28, 16.47, 29.62], [3.57, 17.87, 31.21], [0.03, 15.5, 29.99], [2.61, 14.86, 28.6], [5.37, 10.13, 49.23], [5.84, 12.13, 50.31], [2.99, 9.65, 48.26], [0.38, 9.11, 48.15], [5.52, 9.8, 46.69], [5.63, 12.11, 46.13], [2.05, 9.9, 44.45], [6.56, 9.24, 44.45], [5.41, 9.9, 42.56], [5.44, 12.22, 42.56], [2.05, 9.9, 40.68], [6.56, 9.24, 40.68], [5.41, 9.9, 38.79], [5.44, 12.22, 38.79], [2.05, 9.9, 36.9], [6.56, 9.24, 36.91], [5.41, 9.9, 35.02], [5.44, 12.22, 35.02], [1.98, 9.72, 33.1], [6.35, 9.42, 32.97], [5.0, 10.28, 31.09], [4.95, 12.51, 31.28], [1.07, 8.63, 28.65], [5.75, 9.18, 29.27], [3.13, 7.15, 49.23], [3.61, 9.15, 50.31], [0.76, 6.67, 48.26], [4.85, 6.13, 48.15], [3.29, 6.82, 46.69], [3.4, 9.13, 46.13], [6.52, 6.92, 44.45], [4.33, 6.26, 44.45], [3.17, 6.92, 42.56], [3.21, 9.24, 42.56], [6.52, 6.92, 40.68], [4.33, 6.26, 40.68], [3.17, 6.92, 38.79], [3.21, 9.24, 38.79], [6.52, 6.92, 36.9], [4.33, 6.26, 36.91], [3.17, 6.92, 35.02], [3.21, 9.24, 35.02], [0.76, 7.5, 33.08], [4.69, 6.36, 33.39], [3.14, 6.86, 31.9], [3.04, 9.03, 31.23], [1.91, 6.46, 29.76], [5.89, 5.78, 28.72]], "largest_force_eV_per_A": 0.036}, "notes_on_the_results": {"warnings": ["The joined cell has rearranged, moving an atom of Cu in CuCl by 2.2 Å, and another search could end elsewhere.", "The crystals have begun to react or mix, and the values include that. These atoms have lost at least half of their shortest bonds to their own crystal, and are bonded to the other: 4 Cu of CuCl (from Cl to O) and 3 Cl of CuCl (from Cu to Y)."]}, "run_times": ["structure search with the learned potential PET-MAD and D3 (336 atoms): 1,222 s on 16 vCPUs (AMD EPYC).", "r²SCAN+rVV10 potentials and edges of a bulk crystal in our DFT code, 2 runs (2 to 32 atoms): 4 to 22 s each on 16 vCPUs (AMD EPYC, Intel Xeon).", "HSE06 band edges of a bulk crystal in our DFT code (32 atoms): 7 s on 60 vCPUs (AMD EPYC).", "HSE06 band edges of a bulk crystal in our DFT code (2 atoms): 5 s on 16 vCPUs (AMD EPYC).", "r²SCAN+rVV10 relaxation of a slab in our DFT code (336 atoms): 2,203 s on 60 vCPUs (AMD EPYC).", "r²SCAN+rVV10 single point of a slab in our DFT code (336 atoms): 746 s on 60 vCPUs (AMD EPYC).", "r²SCAN+rVV10 relaxation of a slab in our DFT code, 2 runs (144 to 192 atoms): 436 to 865 s each on 16 vCPUs (AMD EPYC).", "r²SCAN+rVV10 single point of a slab in our DFT code, 2 runs (144 to 192 atoms): 157 to 237 s each on 16 vCPUs (AMD EPYC)."]}